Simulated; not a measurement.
{"material": "amorphous Si₅₁Al₄₁Ti₈ oxide", "family": "silicate, aluminate and oxynitride glasses", "design": {"Al": 41, "Mg": 0, "Sr": 0, "La": 0, "Y": 0, "Sc": 0, "Ta": 0, "Ti": 8, "nitrogen": 0}, "nominal_atomic_percent": {"Si": 18.25, "Al": 14.67, "Ti": 2.86, "O": 64.22}, "method": "One small cell of this glass, which a learned potential quenched from the melt. r²SCAN in the DFT code relaxed the atoms without spin, in a cell whose volume the potential had set, and HSE06 was run on the result. A gap lies between a cell's highest filled and lowest empty levels at Γ, so tail and defect states count. The formation energy is from the elements' crystals and O₂ and N₂ molecules, with no correction. The quench is many orders of magnitude faster than any real melt's, and the glass has no hydrogen or pores, so a deposited film may be denser or lighter. This composition may crystallise or unmix when it is really melted.", "check_against_measurements": "None of these values has been checked against measurements.", "atoms_in_the_cell": {"Al": 12, "O": 52, "Si": 15, "Ti": 2}, "shows_crystalline_order": false, "formation_energy_ev_per_atom": -2.995, "r2scan_gap_ev": 3.549, "hse06_gap_ev": 4.937, "relaxation": {"converged": true, "steps": 7, "energy_change_ev": -0.14, "largest_force_left_ev_per_angstrom": 0.013}, "structure_from_the_learned_potential": {"cubic_cell_side_angstrom": 10.411, "positions_angstrom": {"Al": [[0.698, 8.396, 3.157], [6.479, 10.239, 6.595], [5.239, 8.228, 1.579], [9.584, 2.595, 4.141], [3.567, 9.261, 6.957], [9.131, 1.651, 6.811], [2.69, 4.27, 5.711], [4.48, 1.399, 5.558], [9.612, 2.118, 10.108], [2.446, 1.862, 3.905], [6.556, 9.993, 3.825], [8.697, 4.096, 2.03]], "O": [[4.025, 8.502, 5.46], [3.335, 0.374, 4.457], [0.423, 1.108, 0.384], [5.886, 1.984, 1.634], [8.972, 3.299, 5.933], [9.562, 9.608, 9.577], [5.296, 2.183, 8.675], [3.752, 8.34, 0.711], [4.835, 4.378, 1.624], [3.262, 2.641, 5.304], [9.612, 3.772, 0.504], [6.551, 8.7, 0.482], [7.03, 5.238, 6.145], [9.583, 10.197, 6.895], [2.41, 8.627, 3.293], [9.027, 1.103, 5.019], [0.181, 6.022, 9.879], [1.881, 4.857, 4.301], [1.375, 3.723, 9.638], [10.202, 2.208, 8.269], [3.932, 0.179, 9.78], [5.705, 2.997, 6.224], [0.165, 7.597, 7.768], [0.309, 6.733, 3.194], [4.209, 5.106, 6.058], [0.155, 9.136, 1.678], [7.512, 3.653, 8.098], [10.197, 9.067, 4.482], [3.429, 2.291, 2.596], [1.548, 3.948, 6.995], [1.594, 9.355, 9.79], [2.582, 1.885, 8.292], [5.06, 9.254, 3.13], [0.779, 2.048, 3.935], [3.733, 2.664, 0.12], [3.619, 8.366, 8.436], [8.338, 7.145, 9.187], [6.88, 9.238, 7.994], [7.595, 9.359, 5.243], [5.478, 6.782, 2.451], [9.827, 4.306, 3.379], [7.365, 5.09, 1.887], [7.406, 1.291, 7.262], [1.875, 9.807, 6.991], [4.692, 0.249, 6.944], [9.374, 5.368, 7.551], [1.295, 4.881, 1.65], [8.068, 1.521, 0.233], [8.324, 2.492, 2.692], [5.826, 4.557, 3.987], [7.487, 0.059, 2.485], [5.995, 0.75, 4.96]], "Si": [[5.879, 5.255, 2.489], [1.365, 2.965, 8.216], [4.471, 2.817, 1.538], [0.312, 9.928, 0.34], [0.809, 5.241, 3.202], [0.596, 4.682, 0.232], [9.697, 6.522, 8.617], [3.647, 9.2, 4.073], [8.262, 4.469, 6.861], [5.628, 4.581, 5.571], [3.872, 1.695, 9.283], [9.173, 9.903, 5.281], [7.413, 1.455, 1.717], [3.287, 9.094, 9.814], [6.43, 2.551, 7.65]], "Ti": [[7.676, 8.811, 9.511], [0.517, 9.32, 7.964]]}}, "structure_relaxed_by_dft": {"cubic_cell_side_angstrom": 10.411, "positions_angstrom": {"Al": [[0.725, 8.389, 3.154], [6.472, 10.237, 6.594], [5.206, 8.213, 1.56], [9.59, 2.597, 4.113], [3.627, 9.179, 6.963], [9.107, 1.667, 6.799], [2.703, 4.273, 5.693], [4.448, 1.365, 5.563], [9.634, 2.109, 10.129], [2.433, 1.836, 3.918], [6.552, 10.006, 3.811], [8.687, 4.107, 2.024]], "O": [[4.138, 8.482, 5.456], [3.318, 0.338, 4.483], [0.441, 1.092, 0.385], [5.883, 1.985, 1.634], [8.973, 3.326, 5.964], [9.544, 9.582, 9.597], [5.282, 2.202, 8.7], [3.695, 8.358, 0.73], [4.804, 4.385, 1.638], [3.251, 2.623, 5.321], [9.633, 3.78, 0.506], [6.51, 8.696, 0.452], [7.025, 5.267, 6.15], [9.598, 10.24, 6.865], [2.44, 8.561, 3.339], [8.983, 1.139, 5.013], [0.16, 6.053, 9.89], [1.898, 4.842, 4.276], [1.383, 3.767, 9.615], [10.204, 2.211, 8.277], [3.929, 0.174, 9.777], [5.704, 3.024, 6.246], [0.154, 7.604, 7.779], [0.284, 6.732, 3.209], [4.204, 5.129, 6.038], [0.238, 9.111, 1.65], [7.494, 3.679, 8.118], [10.22, 9.139, 4.445], [3.458, 2.281, 2.644], [1.528, 3.937, 6.961], [1.594, 9.359, 9.721], [2.575, 1.907, 8.307], [5.069, 9.263, 3.105], [0.765, 2.006, 3.938], [3.699, 2.648, 0.153], [3.691, 8.325, 8.458], [8.289, 7.118, 9.201], [6.885, 9.241, 7.993], [7.604, 9.374, 5.235], [5.466, 6.778, 2.456], [9.839, 4.303, 3.361], [7.347, 5.083, 1.862], [7.386, 1.306, 7.281], [1.914, 9.673, 6.979], [4.689, 0.231, 6.957], [9.373, 5.376, 7.559], [1.306, 4.911, 1.643], [8.075, 1.538, 0.235], [8.331, 2.498, 2.68], [5.842, 4.558, 3.984], [7.515, 0.062, 2.481], [5.977, 0.743, 4.959]], "Si": [[5.869, 5.251, 2.485], [1.363, 2.987, 8.205], [4.462, 2.817, 1.562], [0.327, 9.903, 0.312], [0.818, 5.251, 3.198], [0.605, 4.706, 0.231], [9.67, 6.544, 8.632], [3.675, 9.181, 4.081], [8.241, 4.492, 6.883], [5.628, 4.601, 5.572], [3.855, 1.696, 9.307], [9.171, 9.936, 5.254], [7.409, 1.465, 1.716], [3.297, 9.087, 9.8], [6.407, 2.572, 7.668]], "Ti": [[7.653, 8.8, 9.513], [0.523, 9.325, 7.946]]}}, "run_times": ["a learned potential's quench at 7 K/ps in LAMMPS, 4 melts to a run, 4 runs (397 to 402 atoms): 4,679 to 5,575 s each on 4 vCPUs (AMD EPYC, Intel Xeon).", "a learned potential's quench of 6 small cells in LAMMPS (81 atoms): 143 s on 4 vCPUs (AMD EPYC).", "r²SCAN relaxation, 6 runs (81 atoms): 20 to 84 s each on 16 vCPUs (AMD EPYC).", "r²SCAN single point, 6 runs (81 atoms): 5 to 9 s each on 16 vCPUs (AMD EPYC, Intel Xeon).", "HSE06 single point, 6 runs (81 atoms): 14 to 32 s each on 16 vCPUs (AMD EPYC, Intel Xeon)."]}